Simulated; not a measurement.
{"material": "F-43m AlP(100) on P4/nmm SnO(001)", "family": "junctions of semiconductors and insulators", "design": {"substrate": "SnO", "film": "AlP", "fit": 1}, "method": "One abrupt interface between two stoichiometric slabs in vacuum, at 0 K, with the film strained to the substrate. Indices are on the axes of each space group's standard setting. Each crystal was relaxed beforehand in r²SCAN+rVV10 in VASP. The learned potential PET-MAD ranked its faces and endings, and with D3 chose the arrangement, and but for magnetic metals and some other magnets set the film's thinning and inner displacements and each slab's far face, which DFT holds as they are. r²SCAN+rVV10 in our DFT code (PAW, 480 eV, dipole correction) relaxed up to 6 Å on each side of the interface, and the same atoms of each slab alone, for up to three pairs of endings. The values are those of the pair with the highest work of separation less the cost of its two cuts, which is the potential's less what the bare slabs gain in DFT. Band edges are those of the unstrained bulk crystals in HSE06, plus any spin–orbit shift from r²SCAN in VASP, lined up by the atoms' potentials in each slab's middle, and followed to the interface along any field there.", "check_against_measurements": {"summary": "The valence offsets were compared with published measurements on 103 pairs, whatever face was measured, and the conduction offsets on 40, many of them derived from measured gaps. They were 0.91 and 0.93 eV off (root mean square). Half of the valence offsets were within 0.38 eV, but 19 missed by over 1 eV, and the worst by 3.9 eV. Sorted afterwards, those with a face that is said to be made neutral by a partly filled plane, or with a warning of a field, did no better than predicting no change, and those with a gap of over 6 eV were about 1.2 eV off. The work and the dipole are unchecked. About a fifth of the library was added after this comparison: most of its magnets, ordered alloys and semimetals, every crystal of over 24 atoms, and those with Pr, Nd or a noble gas.", "properties": {"valence offset": {"bar": "missed, with a mean error in a change of 0.92 eV, against a bar of 0.35 and 1.76 for predicting no change", "least_change_taken_as_resolved": "0.95 eV"}, "conduction offset": {"bar": "missed, with a mean error in a change of 0.70 eV, against a bar of 0.35 and 1.42 for predicting no change", "least_change_taken_as_resolved": "0.95 eV"}}}, "known_limit": "Our DFT code often warns that a k-mesh, which is shifted off Γ, lacks the crystal's symmetry. For 107 bulk crystals with that warning, the HSE06 gaps were within 0.1 eV of VASP's. Its effect on the slabs is untested.", "warnings": ["Nothing tests how far the two crystals would react in time, or whether this interface could be grown. Other faces, endings or oxygen contents can give very different values."], "caution": "Some of these results are doubtful; see the notes after them.", "substrate": {"formula": "SnO", "space_group": "P4/nmm", "lattice_lengths_A": [3.797, 3.797, 4.771], "face": "(001)", "cells_in_the_ending": 1, "outer_planes_before_relaxing": "Sn, O₂ at 1.2 Å, Sn at 2.3 Å", "on_the_relaxed_bare_face": "each element's outermost atom lies at a depth of 0.0 Å for Sn and 1.2 Å for O", "hse06_gap_eV": 0.24, "r2scan_rvv10_gap_without_spin_orbit_coupling_eV": -0.01, "spin_orbit_coupling_included": true, "bare_ionisation_energy_eV": 4.38, "bare_electron_affinity_eV": 4.13}, "film": {"formula": "AlP", "space_group": "F-43m", "lattice_lengths_A": [5.464, 5.464, 5.464], "face": "(100)", "cells_in_the_ending": 2, "outer_planes_before_relaxing": "Al, P₂ at 1.4 Å, Al₂ at 2.7 Å", "on_the_relaxed_bare_face": "each element's outermost atom lies at a depth of 0.0 Å for Al and 0.1 Å for P", "note": "The lattice lengths are the unstrained crystal's, and the bare levels the strained film's.", "hse06_gap_eV": 2.27, "r2scan_rvv10_gap_without_spin_orbit_coupling_eV": 1.86, "spin_orbit_coupling_included": false, "bare_ionisation_energy_eV": 5.93, "bare_electron_affinity_eV": 3.66}, "fit": "2 cells of AlP(100) on 2 of SnO(001), with [001] along [110], in 28.8 Å² and 68 atoms; the film is strained by −1.7% and −1.7% in the plane and +1.7% along its normal", "values": {"valence_offset_eV": -0.29, "conduction_offset_eV": 1.73, "work_of_separation_J_per_m2": 0.76, "shortest_distance_across_A": 2.83, "interface_dipole_eV": 1.26, "alignment": "straddling (type I), with the lower conduction edge in SnO and the higher valence edge in SnO"}, "standard_errors": {}, "definitions": {"valence_offset_eV": "The film's valence edge less the substrate's.", "conduction_offset_eV": "The film's conduction edge less the substrate's.", "work_of_separation_J_per_m2": "The energy to part the interface into two relaxed slabs, with the film still strained.", "shortest_distance_across_A": "The shortest distance between an atom of the substrate and one of the film.", "interface_dipole_eV": "How far joining raises the film's levels against the substrate's, from where a common vacuum level puts them."}, "search": ["the learned potential PET-MAD, with D3's dispersion, relaxed 32 placings of 2 pairs of endings, and has a work of separation of 0.75 J/m² for this one", "SnO ends, before relaxing and in one cell of its face, in Sn, O₂ at 1.2 Å, Sn at 2.3 Å", "AlP(100) is made neutral by a partly filled outer plane, and ends, before relaxing and in 2 cells of its face, in Al, P₂ at 1.4 Å, Al₂ at 2.7 Å"], "other_endings": ["in the same DFT with AlP ending in P, Al₂ at 1.4 Å, P₂ at 2.7 Å, which ranks 0.65 J/m² behind: valence offset −0.80 eV, conduction offset +1.22 eV, dipole +2.17 eV and work of separation 0.41 J/m², with a bare ionisation energy of 7.34 eV for AlP and P–Sn nearest across (its joined cell's furthest atom, of O, moved 0.81 Å; less sure, for states deep in a bare slab's gap)"], "bonding": "shortest distance across 2.83 Å (Al–Sn, the film's atom first); contacts within 1.17 times their covalent radii and 0.7 Å of both atoms' shortest: Al–Sn 6.9 per nm² at 2.83 Å", "structure": {"cell_A": [[3.797, 3.797, 0.0], [-3.797, 3.797, 0.0], [0.0, 0.0, 56.0]], "symbols": "Sn O O Sn Sn O O Sn Sn O O Sn Sn O O Sn Sn O O Sn Sn O O Sn Sn O O Sn Sn O O Sn Sn O O Sn Sn O O Sn Al P P Al Al P P Al Al P P Al Al P P Al Al P P Al Al P P Al Al P P Al", "substrate_atoms": 40, "positions_from_the_learned_potential_A": [[-0.0, 1.9, 7.46], [3.79, 3.8, 8.63], [1.89, 1.9, 8.63], [-1.9, 3.8, 9.78], [0.0, 1.9, 12.37], [0.0, 0.0, 13.52], [1.9, 1.9, 13.52], [-1.9, 3.8, 14.67], [0.0, 1.9, 17.14], [0.0, 0.0, 18.29], [1.9, 1.9, 18.29], [-1.9, 3.8, 19.44], [0.0, 1.9, 21.91], [0.0, 0.0, 23.06], [1.9, 1.9, 23.06], [-1.9, 3.8, 24.21], [0.01, 1.9, 26.9], [0.01, 7.59, 27.9], [-1.89, 5.69, 28.08], [-1.9, 3.79, 29.21], [-0.0, 5.7, 7.46], [-0.01, 3.8, 8.63], [1.89, 5.7, 8.63], [1.89, 3.8, 9.78], [-0.0, 5.7, 12.37], [0.0, 3.8, 13.52], [-1.9, 1.9, 13.52], [1.9, 3.8, 14.67], [-0.0, 5.7, 17.14], [0.0, 3.8, 18.29], [-1.9, 1.9, 18.29], [1.9, 3.8, 19.44], [-0.0, 5.7, 21.91], [0.0, 3.8, 23.06], [-1.9, 1.9, 23.06], [1.9, 3.8, 24.21], [0.01, 5.68, 26.91], [0.01, 3.79, 28.2], [1.9, 5.69, 28.08], [1.91, 3.79, 29.2], [-1.9, 5.69, 48.54], [-0.28, 1.9, 48.52], [0.27, 5.69, 48.52], [-0.0, 3.8, 47.08], [-0.0, 7.59, 47.08], [-1.9, 3.81, 45.67], [1.9, 3.78, 45.67], [-1.9, 5.69, 44.28], [1.9, 5.69, 44.3], [0.0, 1.89, 42.9], [0.0, 5.69, 42.9], [0.0, 3.79, 41.51], [0.0, 7.59, 41.51], [-1.9, 3.79, 40.12], [1.9, 3.79, 40.12], [-1.9, 5.69, 38.74], [1.9, 5.69, 38.74], [0.0, 1.89, 37.35], [0.0, 5.69, 37.35], [0.0, 3.79, 35.94], [0.0, 7.59, 35.97], [-1.92, 3.79, 34.58], [1.92, 3.79, 34.58], [-1.9, 5.69, 33.17], [1.9, 5.69, 33.17], [0.0, 2.18, 31.77], [0.0, 5.4, 31.77], [0.0, 7.59, 31.3]], "relaxed_positions_A": [[-0.0, 1.9, 7.46], [3.79, 3.8, 8.63], [1.89, 1.9, 8.63], [-1.9, 3.8, 9.78], [0.0, 1.9, 12.37], [0.0, 0.0, 13.52], [1.9, 1.9, 13.52], [-1.9, 3.8, 14.67], [0.0, 1.9, 17.14], [0.0, 0.0, 18.29], [1.9, 1.9, 18.29], [-1.9, 3.8, 19.44], [0.0, 1.9, 21.91], [0.0, 0.0, 23.06], [1.9, 1.9, 23.06], [-1.9, 3.8, 24.21], [0.0, 1.89, 26.81], [0.0, 7.59, 27.8], [-1.9, 5.69, 27.98], [-1.89, 3.79, 29.12], [-0.0, 5.7, 7.46], [-0.01, 3.8, 8.63], [1.89, 5.7, 8.63], [1.89, 3.8, 9.78], [0.0, 5.7, 12.37], [0.0, 3.8, 13.52], [-1.9, 1.9, 13.52], [1.9, 3.8, 14.67], [0.0, 5.7, 17.14], [0.0, 3.8, 18.29], [-1.9, 1.9, 18.29], [1.9, 3.8, 19.44], [0.0, 5.7, 21.91], [0.0, 3.8, 23.06], [-1.9, 1.9, 23.06], [1.9, 3.8, 24.21], [0.0, 5.69, 26.81], [0.0, 3.79, 28.11], [1.9, 5.69, 27.98], [1.9, 3.79, 29.12], [-1.9, 5.69, 48.5], [-0.28, 1.9, 48.48], [0.27, 5.69, 48.49], [-0.0, 3.8, 47.05], [0.0, 7.59, 47.05], [-1.9, 3.81, 45.64], [1.9, 3.78, 45.64], [-1.9, 5.7, 44.24], [1.9, 5.69, 44.26], [0.0, 1.89, 42.87], [0.0, 5.69, 42.87], [0.0, 3.79, 41.48], [0.0, 7.59, 41.48], [-1.9, 3.79, 40.09], [1.9, 3.79, 40.09], [-1.9, 5.69, 38.7], [1.9, 5.69, 38.7], [0.0, 1.89, 37.31], [0.0, 5.69, 37.31], [0.0, 3.79, 35.91], [0.0, 7.59, 35.93], [-1.91, 3.79, 34.53], [1.92, 3.79, 34.53], [-1.9, 5.69, 33.12], [1.9, 5.69, 33.12], [0.0, 2.18, 31.7], [0.0, 5.41, 31.7], [0.0, 7.59, 31.21]], "largest_force_eV_per_A": 0.038}, "notes_on_the_results": {"warnings": ["r²SCAN all but closes SnO's gap, so its edges are less sure.", "AlP's bare levels, and so the dipole, are those of its partly filled plane, and may be far from a real surface's. So may the line-up, where the crystals hardly bond.", "Alone, the slab of AlP has rearranged, moving an atom of Al by 1.2 Å, much as in the joined cell. Its bare levels are that slab's, and the work is measured against it."]}, "run_times": ["structure search with the learned potential PET-MAD and D3 (68 atoms): 224 s on 16 vCPUs (AMD EPYC).", "r²SCAN+rVV10 potentials and edges of a bulk crystal in our DFT code, 2 runs (2 to 4 atoms): 7 to 12 s each on 16 vCPUs (AMD EPYC, Intel Xeon).", "HSE06 band edges of a bulk crystal in our DFT code, 2 runs (2 to 4 atoms): 4 to 8 s each on 16 vCPUs (AMD EPYC).", "r²SCAN+rVV10 relaxation of a slab in our DFT code, 5 runs (28 to 68 atoms): 33 to 241 s each on 16 vCPUs (AMD EPYC, Intel Xeon).", "r²SCAN+rVV10 single point of a slab in our DFT code, 5 runs (28 to 68 atoms): 15 to 51 s each on 16 vCPUs (AMD EPYC, Intel Xeon)."]}